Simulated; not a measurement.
{"material": "amorphous Si₅₅Ta₃₉Y₆ oxide", "family": "silicate, aluminate and oxynitride glasses", "design": {"Al": 0, "Mg": 0, "Sr": 0, "La": 0, "Y": 6, "Sc": 0, "Ta": 39, "Ti": 0, "nitrogen": 0}, "nominal_atomic_percent": {"Si": 17.38, "Ta": 12.32, "Y": 1.9, "O": 68.4}, "method": "One small cell of this glass, which a learned potential quenched from the melt. r²SCAN in the DFT code relaxed the atoms without spin, in a cell whose volume the potential had set, and HSE06 was run on the result. A gap lies between a cell's highest filled and lowest empty levels at Γ, so tail and defect states count. The formation energy is from the elements' crystals and O₂ and N₂ molecules, with no correction. The quench is many orders of magnitude faster than any real melt's, and the glass has no hydrogen or pores, so a deposited film may be denser or lighter. This composition may crystallise or unmix when it is really melted.", "check_against_measurements": "None of these values has been checked against measurements.", "atoms_in_the_cell": {"O": 57, "Si": 14, "Ta": 11, "Y": 1}, "shows_crystalline_order": false, "formation_energy_ev_per_atom": -2.966, "r2scan_gap_ev": 3.977, "hse06_gap_ev": 5.092, "relaxation": {"converged": true, "steps": 9, "energy_change_ev": -0.26, "largest_force_left_ev_per_angstrom": 0.065}, "structure_from_the_learned_potential": {"cubic_cell_side_angstrom": 10.872, "positions_angstrom": {"O": [[6.045, 1.105, 7.443], [9.242, 1.531, 3.231], [2.835, 3.774, 5.173], [6.301, 2.533, 2.743], [10.148, 7.648, 7.588], [7.859, 5.447, 0.881], [5.865, 1.419, 10.422], [6.211, 7.468, 10.518], [5.353, 5.149, 2.429], [4.714, 3.433, 6.969], [8.645, 0.156, 0.968], [1.324, 2.298, 6.841], [4.689, 8.25, 6.04], [7.472, 7.759, 2.118], [9.645, 2.88, 7.066], [2.056, 3.84, 1.362], [8.054, 9.045, 4.311], [8.285, 4.129, 3.015], [3.431, 4.074, 9.619], [0.38, 10.086, 0.788], [4.996, 9.66, 8.197], [0.811, 8.468, 9.653], [9.413, 10.762, 5.708], [10.73, 5.122, 2.386], [3.17, 1.664, 0.728], [2.583, 1.975, 3.281], [0.571, 9.09, 5.815], [10.5, 9.929, 3.405], [4.583, 5.685, 5.648], [0.274, 10.769, 8.034], [0.874, 2.839, 9.369], [3.793, 1.155, 6.009], [6.69, 6.936, 4.696], [9.084, 6.6, 3.788], [5.492, 3.975, 0.055], [9.28, 1.56, 9.344], [3.552, 6.568, 1.089], [2.57, 8.797, 7.58], [4.326, 7.045, 8.394], [2.574, 5.083, 7.381], [0.59, 1.692, 1.641], [3.822, 1.647, 8.666], [0.922, 0.661, 4.868], [8.588, 6.468, 9.398], [7.199, 9.738, 6.724], [7.697, 3.33, 5.514], [7.092, 0.596, 4.711], [10.016, 4.408, 4.903], [4.474, 7.399, 3.573], [9.466, 8.312, 0.258], [7.327, 10.501, 9.235], [8.667, 5.396, 6.986], [10.799, 5.26, 8.36], [7.832, 2.77, 0.524], [2.624, 5.689, 3.142], [0.87, 7.527, 1.33], [1.508, 5.639, 10.469]], "Si": [[0.2, 8.558, 0.28], [9.513, 6.24, 8.113], [2.085, 2.306, 1.798], [4.162, 8.398, 7.579], [7.911, 10.221, 5.378], [4.092, 6.172, 2.587], [4.618, 1.826, 7.254], [7.794, 7.585, 3.684], [10.796, 10.28, 4.973], [6.382, 10.441, 7.934], [9.018, 4.055, 6.16], [9.546, 5.084, 3.484], [5.118, 7.081, 5.035], [3.684, 4.545, 6.313]], "Ta": [[4.295, 2.448, 10.33], [2.284, 1.944, 5.199], [10.242, 0.299, 1.998], [7.679, 2.233, 3.961], [1.588, 4.568, 8.956], [7.905, 7.205, 0.239], [7.822, 1.098, 10.437], [0.707, 8.939, 7.779], [10.782, 1.8, 8.109], [6.77, 4.04, 1.533], [1.5, 5.704, 1.585]], "Y": [[4.617, 6.032, 10.163]]}}, "structure_relaxed_by_dft": {"cubic_cell_side_angstrom": 10.872, "positions_angstrom": {"O": [[6.011, 1.063, 7.401], [9.215, 1.537, 3.204], [2.786, 3.729, 5.22], [6.285, 2.593, 2.854], [10.22, 7.614, 7.513], [7.861, 5.391, 0.841], [5.901, 1.447, 10.31], [6.186, 7.439, 10.535], [5.371, 5.215, 2.444], [4.686, 3.386, 6.973], [8.665, 0.162, 0.951], [1.301, 2.079, 6.741], [4.704, 8.217, 6.117], [7.418, 7.677, 2.15], [9.741, 2.94, 7.109], [1.962, 3.865, 1.186], [8.033, 9.038, 4.31], [8.302, 4.133, 3.042], [3.499, 4.018, 9.532], [0.38, 10.063, 0.82], [5.029, 9.613, 8.245], [0.682, 8.498, 9.636], [9.414, 10.808, 5.645], [10.781, 5.147, 2.428], [3.175, 1.67, 0.678], [2.639, 2.107, 3.196], [0.602, 9.224, 5.815], [10.41, 9.879, 3.357], [4.572, 5.638, 5.668], [0.23, 10.767, 8.1], [0.972, 2.83, 9.326], [3.791, 1.13, 5.922], [6.676, 6.922, 4.742], [9.081, 6.598, 3.832], [5.407, 3.911, 0.17], [9.294, 1.623, 9.341], [3.507, 6.638, 1.202], [2.572, 8.808, 7.619], [4.267, 7.022, 8.457], [2.532, 5.065, 7.37], [0.604, 1.693, 1.621], [3.772, 1.574, 8.613], [0.899, 0.694, 4.592], [8.628, 6.557, 9.414], [7.236, 9.734, 6.739], [7.763, 3.332, 5.559], [7.079, 0.612, 4.735], [10.058, 4.413, 4.911], [4.404, 7.383, 3.67], [9.356, 8.408, 0.293], [7.355, 10.529, 9.228], [8.734, 5.409, 7.019], [10.833, 5.296, 8.519], [7.759, 2.734, 0.568], [2.61, 5.597, 3.147], [0.766, 7.466, 1.258], [1.828, 5.801, 10.4]], "Si": [[0.091, 8.562, 0.269], [9.561, 6.264, 8.152], [2.083, 2.35, 1.707], [4.158, 8.373, 7.643], [7.907, 10.229, 5.368], [4.08, 6.178, 2.657], [4.578, 1.775, 7.22], [7.773, 7.556, 3.714], [10.783, 10.319, 4.888], [6.391, 10.424, 7.94], [9.077, 4.079, 6.176], [9.569, 5.095, 3.499], [5.11, 7.055, 5.093], [3.664, 4.506, 6.335]], "Ta": [[4.311, 2.409, 10.265], [2.3, 1.913, 5.093], [10.264, 0.309, 1.995], [7.698, 2.246, 3.997], [1.659, 4.605, 8.995], [7.863, 7.184, 0.276], [7.868, 1.116, 10.418], [0.711, 8.955, 7.762], [10.847, 1.802, 8.107], [6.759, 4.04, 1.573], [1.543, 5.737, 1.567]], "Y": [[4.526, 6.024, 10.254]]}}, "run_times": ["a learned potential's quench at 7 K/ps in LAMMPS, 4 melts to a run, 4 runs (399 to 402 atoms): 2,657 to 4,252 s each on 4 vCPUs (AMD EPYC, Intel Xeon).", "a learned potential's quench of 6 small cells in LAMMPS (82 atoms): 217 s on 4 vCPUs (AMD EPYC).", "r²SCAN relaxation, 6 runs (76 to 83 atoms): 39 to 100 s each on 16 vCPUs (AMD EPYC, Intel Xeon).", "r²SCAN single point, 6 runs (76 to 83 atoms): 6 to 15 s each on 16 vCPUs (AMD EPYC, Intel Xeon).", "HSE06 single point, 6 runs (76 to 83 atoms): 12 to 42 s each on 16 vCPUs (AMD EPYC)."]}